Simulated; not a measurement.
{"property": "nucleation of a metal on a surface: a small cluster, flat against heaped", "metal": "Ag", "atoms": 4, "substrate": "W(110), with half a layer of O in threefold hollows (2×1)", "series": ["Ag clusters on W(110), with half a layer of O in threefold hollows (2×1), by the number of atoms", "Clusters of 4 atoms on W(110), with half a layer of O in threefold hollows (2×1), by the metal", "Clusters of 4 Ag atoms, by the substrate"], "slab": "The slab was cut from the bulk crystal, with 4 atomic layers. The lowest 2 are held at the bulk's places. Its cell has 72 atoms.", "method": "Plane-wave PAW DFT, with a dipole correction, a 3×3 k-mesh and 0.15 eV of Gaussian smearing, from which the energies are extrapolated to none. r²SCAN+rVV10 (cutoff 570 eV) chose the structures. RPBE (510 eV) and PBEsol (510 eV) relaxed those again wherever they give a value, with no wider search. All are on r²SCAN+rVV10's lattice. In the DFT code each final energy had a search for lower electronic states with collinear spins, which doesn't try every magnetic order. There is no spin–orbit, zero-point or thermal term, and no vibrations were calculated. The free atom is in each method's lowest state, which needn't be the real atom's.", "search": "The learned potentials PET-MAD-S v1.6.0 and PET-OMat-S v1.0.0 (with D3) and a third one relaxed 450 random, grown and altered starts, and any that split or came within 4.3 Å of its periodic image was dropped. r²SCAN+rVV10 at 450 eV on a 2×2 k-mesh shifted off Γ began to relax 17 of their low structures, and went on with 7, of which 3 had the full settings. A potential also chose some of the relaxations' steps, but every structure here ends on DFT's own forces (at most 0.06 eV/Å, or 0.08 in the other relaxed methods).", "definitions": "A cluster is heaped if an atom sits on top of others, or stands over 1.2 Å above one and clearly further from the slab, so an upright one counts. Any other is called flat, and can be tilted, puckered or even three-dimensional. Either may be a saddle. One under which a bond of the slab has parted counts apart, as reacted. Reactions, alloying and defects weren't searched for. But for their difference, the energies are of the lower of flat and heaped, and a positive binding is a gain.", "known_errors": "This method missed our own marks against measurements. In r²SCAN+rVV10, dimers' binding on metals had a median error of 47% (0.09 eV; always guessing the measured median gives 34%), too strong in 6 of 14, with the right sign in 10 of 11 changes over 0.1 eV. Lone atoms' binding, nearly all on metals, had a median error of 26% (0.53 eV; always guessing the measured median gives 15%), too strong in 21 of 26, with the right sign in 48 of 62 changes over 0.1 eV. Whether the flat cluster of six is the lower gave the observed wetting in 50 of 59 pairs, and wrongly said 'wets' in 9 and 'does not wet' in 0, while guessing that metals alone are wetted gets 50. No nitride, silica or passivated face was among these. A search of twice the effort from another seed, on 25 random pairs of this sort, ended over 0.1 eV lower for 8 of 129 structures and as much higher for 1 (by at most 1.2 eV, or 11% of that one's binding against free atoms). It found 6 forms that the first hadn't, and missed 3. With a denser mesh (and a metal one layer thicker) or a wider sheet, the binding per atom of 12 clusters of four against free atoms moved by at most 0.09 eV (2%). Heaped less flat moved by at most 0.11 eV (10% of its mean size), but for one case whose new search missed the lowest heap, by 2.0 eV.", "doubts": ["Some of these results are doubtful; see the notes after them."], "energies_eV": {"heaped less flat, for the whole cluster (positive if flat is lower)": {"r²SCAN+rVV10": -0.18, "RPBE": -0.61, "PBEsol": -0.39}, "binding per atom, against lone adatoms": {"r²SCAN+rVV10": 0.02, "RPBE": 0.04, "PBEsol": 0.03}, "binding of the last atom, against a lone adatom": {"r²SCAN+rVV10": -0.43, "RPBE": -0.11, "PBEsol": -0.39}, "energy per atom over the bulk metal": {"r²SCAN+rVV10": 0.64, "RPBE": 0.36, "PBEsol": 0.6}, "binding per atom, against free atoms": {"r²SCAN+rVV10": 2.53, "RPBE": 1.65, "PBEsol": 2.49}, "binding against two clusters, of 2 and 2 atoms": {"r²SCAN+rVV10": -0.39, "RPBE": -0.11, "PBEsol": -0.35}}, "agreement_on_the_sign": {"heaped less flat, for the whole cluster (positive if flat is lower)": "all 3 methods agree", "binding per atom, against lone adatoms": "too close to tell, as a value is within 0.04 eV of zero"}, "structures_in_r²SCAN+rVV10": {"surface_cell_ang": [[10.95, 0.0], [-3.65, 10.32]], "flat": {"shape": "planar", "raised_atoms": 0, "distances_between_neighbours_ang": [2.56, 2.84, 2.87, 2.88, 2.89], "each_atom's_nearest_in_the_slab_ang": ["O 2.36, O 2.61", "O 2.32", "W 2.75, O 2.85, W 2.89, W 2.99", "W 2.79, W 2.85, W 2.94, O 3.03, O 3.05"], "heights_over_the_clean_slab's_highest_atom_but_H_ang": [1.55, 1.81, 1.14, 1.17], "largest_move_of_a_slab_atom_but_H_ang": 0.16, "bader_charge_e": 0.3, "atoms'_Hirshfeld_moments_muB": [0.0, 0.0, 0.0, 0.0], "moment_of_the_cell_muB": 0.0, "work_function_eV": 4.14, "binding_within_the_cluster_lifted_off_and_frozen_eV": 4.78, "binding_of_that_frozen_cluster_to_the_slab_eV": 5.15, "distance_to_its_periodic_image_ang": 5.9, "atoms_from_its_middle_ang": ["Ag 1.22 0.39 0.13", "Ag -1.20 -0.39 0.39", "Ag 0.78 -2.38 -0.28", "Ag -0.81 2.39 -0.25"], "nearest_slab_atoms_ang": ["O -2.70 -0.28 -1.37", "O 2.96 -0.17 -1.36", "O 2.02 2.36 -1.38", "W 1.38 -1.01 -2.59", "W 0.47 1.51 -2.56", "W -2.19 1.42 -2.55", "O -1.80 -2.84 -1.41", "W -0.35 -3.76 -2.55", "W -0.45 4.14 -2.58", "W 2.29 -3.65 -2.54", "O -3.61 2.33 -1.40", "W -1.27 -1.16 -2.57", "O 3.76 -2.80 -1.39", "O 1.04 4.95 -1.39"]}, "heaped": {"shape": "planar", "raised_atoms": 1, "distances_between_neighbours_ang": [2.65, 2.67, 2.78, 2.79], "each_atom's_nearest_in_the_slab_ang": ["W 2.82, W 2.86, W 2.89, O 2.95, O 3.11, O 3.24", "W 2.86, W 2.88, W 2.89, O 2.97, O 3.12", "W 2.80, W 2.83, W 2.85, O 2.98, O 3.04", "O 4.32"], "heights_over_the_clean_slab's_highest_atom_but_H_ang": [1.13, 1.19, 1.14, 3.43], "largest_move_of_a_slab_atom_but_H_ang": 0.1, "bader_charge_e": -0.16, "atoms'_Hirshfeld_moments_muB": [0.0, 0.0, 0.0, 0.0], "moment_of_the_cell_muB": 0.0, "work_function_eV": 4.3, "binding_within_the_cluster_lifted_off_and_frozen_eV": 4.58, "binding_of_that_frozen_cluster_to_the_slab_eV": 5.53, "distance_to_its_periodic_image_ang": 5.4, "atoms_from_its_middle_ang": ["Ag -0.82 2.29 -0.59", "Ag 0.11 -0.34 -0.53", "Ag 1.06 -2.95 -0.58", "Ag -0.35 1.00 1.71"], "nearest_slab_atoms_ang": ["W 1.47 -1.36 -2.85", "W -0.34 3.82 -2.91", "W 2.40 -3.97 -2.87", "W -0.25 -4.09 -2.85", "W 0.57 1.22 -2.88", "W -2.09 1.09 -2.86", "W -1.17 -1.49 -2.85", "O -3.53 2.01 -1.71", "O -2.60 -0.58 -1.71", "O -1.69 -3.18 -1.71", "O 3.88 -3.13 -1.70", "O 2.07 2.05 -1.71", "O 3.00 -0.52 -1.69", "O 1.13 4.62 -1.71"]}}, "lone_adatom": {"binding_against_the_free_atom_eV": {"r²SCAN+rVV10": 2.51, "RPBE": 1.62, "PBEsol": 2.46}, "in_r²SCAN+rVV10": {"each_atom's_nearest_in_the_slab_ang": ["W 2.79, W 2.81, W 2.81, O 2.95, O 3.03"], "heights_over_the_clean_slab's_highest_atom_but_H_ang": [1.08], "largest_move_of_a_slab_atom_but_H_ang": 0.06, "bader_charge_e": 0.01, "atoms'_Hirshfeld_moments_muB": [0.0], "moment_of_the_cell_muB": 0.0, "work_function_eV": 4.59}}, "free_atom's_unpaired_electrons": {"r²SCAN+rVV10": 1.0, "RPBE": 1.0, "PBEsol": 1.0}, "bulk_metal_cohesive_energy_eV": {"r²SCAN+rVV10": 3.17, "RPBE": 2.02, "PBEsol": 3.09}, "clean_slab_in_r²SCAN+rVV10": {"work_function_eV": 5.13}, "other_runs": "Those of the lone adatom, the clean slab and the other references are in this pair's record of two atoms, and each smaller cluster's in its own.", "notes_on_the_results": {"doubts": ["With 4 Ag a learned potential gave a lower structure that came too near its periodic image, such as an endless chain, so a larger cell may hold a lower and longer shape."]}, "run_times": ["relaxations with a learned potential, and not DFT, 5 runs (76 atoms): 1 to 16 s each on one shared H100.", "search for a cluster's structures on the learned potential PET-MAD-S v1.6.0 (76 atoms): 310 s on 8 vCPUs (AMD EPYC).", "search for a cluster's structures on the learned potential PET-OMat-S v1.0.0 (76 atoms): 240 s on 8 vCPUs (AMD EPYC).", "r²SCAN+rVV10 points of a first look at a cluster, in the DFT code, 7 runs (76 atoms): 10 to 15 s each on one H100.", "r²SCAN+rVV10 points of a first look at a cluster (first steps chosen on PET-OMat-S v1.0.0, corrected to them), in the DFT code, 7 runs (76 atoms): 16 to 21 s each on one H100.", "r²SCAN+rVV10 points of a first look at a cluster (first steps chosen on PET-MAD-S v1.6.0, corrected to them), in the DFT code, 3 runs (76 atoms): 18 to 23 s each on one H100.", "r²SCAN+rVV10 points that relax a cluster (first steps chosen on PET-OMat-S v1.0.0, corrected to them), in the DFT code, 4 runs (76 atoms): 26 to 40 s each on one H100.", "r²SCAN+rVV10 points that relax a cluster, with the search for lower states, in the DFT code (76 atoms): 76 s on one H100.", "r²SCAN+rVV10 points that relax a cluster, with the search for lower states (first steps chosen on PET-OMat-S v1.0.0, corrected to them), in the DFT code (76 atoms): 61 s on one H100.", "r²SCAN+rVV10 points that relax a cluster, with the search for lower states (first steps chosen on PET-MAD-S v1.6.0, corrected to them), in the DFT code (76 atoms): 56 s on one H100.", "RPBE points that relax a cluster, with the search for lower states (first steps chosen on PET-OMat-S v1.0.0, corrected to them), in the DFT code (76 atoms): 44 s on one H100.", "PBEsol points that relax a cluster, with the search for lower states (first steps chosen on PET-OMat-S v1.0.0, corrected to them), in the DFT code (76 atoms): 41 s on one H100.", "r²SCAN+rVV10 single points of a cluster lifted off its slab, with the search for lower states, in the DFT code, 2 runs (4 atoms): 10 to 16 s each on one H100.", "RPBE points that relax a cluster, with the search for lower states (first steps chosen on PET-MAD-S v1.6.0, corrected to them), in the DFT code (76 atoms): 50 s on one H100.", "PBEsol points that relax a cluster, with the search for lower states (first steps chosen on PET-MAD-S v1.6.0, corrected to them), in the DFT code (76 atoms): 32 s on one H100."]}